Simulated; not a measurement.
{"series": "Adsorption of the metal carbonyls on fluorinated monoclinic HfO₂(-111), with 18.3 F per nm²", "what_changes": "the metal", "about": "These values are gathered from the members' own records, and the series may have further members that aren't given here. A pair of members is compared in the methods that have both. The methods disagree on it if two put it in opposite orders, each by more than any stated margin, and it's otherwise too close to tell if one is within that margin. Signs are counted likewise. A percentage is null where the mean size is within the margin. Agreement between methods doesn't show that they're right.", "quantities": [{"quantity": "adsorption energy, in eV", "methods_and_checks": ["Plane-wave PAW DFT, with one adsorbate in a periodic slab's cell. A learned potential proposed the poses, r²SCAN+rVV10 relaxed the best, and the other functionals took its lowest structure, which they relaxed again on metals and left as it was elsewhere, so another form may be lower in them. Each value is for the lowest structure found in which the adsorbate stays whole, counted from the clean slab and the free adsorbate, and is negative for binding. A member that reacted in every start, or in effect in its lowest structure, is missing. Reactions weren't searched for and no barrier was calculated, so a member with no remark on a lower product may be only metastable too. Members can also differ in their cell, as each one's coverage shows, and unlike surfaces in their slab's thickness and in how fully they're ended."], "members": [{"member": "Cr(CO)6", "note": "0.8 per nm²; O bonded to the surface's Hf at 2.45 Å, with 1 Hf–F bond of the slab opened; counted from a metastable form of the clean slab; its class is unchecked against measurements", "r²SCAN+rVV10": -0.68, "rev-vdW-DF2": -0.44, "RPBE-D3": -0.3, "HSE06-D3": -0.76, "ωB97M-V": -0.69}, {"member": "Mo(CO)6", "note": "0.8 per nm²; O bonded to the surface's Hf at 2.44 Å, with 1 Hf–F bond of the slab opened; counted from a metastable form of the clean slab; its class is unchecked against measurements", "r²SCAN+rVV10": -0.7, "rev-vdW-DF2": -0.44, "RPBE-D3": -0.31, "HSE06-D3": -0.8, "ωB97M-V": -0.72}, {"member": "W(CO)6", "note": "0.8 per nm²; O bonded to the surface's Hf at 2.43 Å, with 1 Hf–F bond of the slab opened; counted from a metastable form of the clean slab; its class is unchecked against measurements", "r²SCAN+rVV10": -0.72, "rev-vdW-DF2": -0.45, "RPBE-D3": -0.34, "HSE06-D3": -0.83, "ωB97M-V": -0.74}], "agreement": {"margin": 0.05, "all methods": {"on_each_member's_sign": {"agree": 3, "disagree": 0}, "on_each_pair's_order": {"agree": 0, "disagree": 0, "too_close_to_tell": 3}}, "rev-vdW-DF2 against r²SCAN+rVV10": {"on_each_member's_sign": {"agree": 3, "disagree": 0}, "on_each_pair's_order": {"agree": 0, "disagree": 0, "too_close_to_tell": 3}, "mean_difference": 0.257, "mean_absolute_difference_as_percent_of_the_mean_size": 36.7, "mean_absolute_difference_in_changes_between_members_as_percent_of_their_mean_size": null}, "RPBE-D3 against r²SCAN+rVV10": {"on_each_member's_sign": {"agree": 3, "disagree": 0}, "on_each_pair's_order": {"agree": 0, "disagree": 0, "too_close_to_tell": 3}, "mean_difference": 0.383, "mean_absolute_difference_as_percent_of_the_mean_size": 54.8, "mean_absolute_difference_in_changes_between_members_as_percent_of_their_mean_size": null}, "HSE06-D3 against r²SCAN+rVV10": {"on_each_member's_sign": {"agree": 3, "disagree": 0}, "on_each_pair's_order": {"agree": 0, "disagree": 0, "too_close_to_tell": 3}, "mean_difference": -0.0967, "mean_absolute_difference_as_percent_of_the_mean_size": 13.8, "mean_absolute_difference_in_changes_between_members_as_percent_of_their_mean_size": null}, "ωB97M-V against r²SCAN+rVV10": {"on_each_member's_sign": {"agree": 3, "disagree": 0}, "on_each_pair's_order": {"agree": 0, "disagree": 0, "too_close_to_tell": 3}, "mean_difference": -0.0167, "mean_absolute_difference_as_percent_of_the_mean_size": 2.4, "mean_absolute_difference_in_changes_between_members_as_percent_of_their_mean_size": null}}}]}